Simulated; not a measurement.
{"formula": "AcSbF8", "space_group": "P2_1/m", "property": "effective masses", "method": {"name": "r²SCAN without spin–orbit coupling or phonons, as the bare bands' conductivity masses, averaged over each edge's carriers at 300 K", "program": "The DFT code and BoltzTraP2 26.3.1"}, "notes": ["A carrier's mass is the harmonic mean over directions.", "The distance to the next band is the least at one k-point, among the states within 0.1 eV of the edge.", "Spin–orbit coupling on its heavy atoms can change the masses markedly.", "Values are capped at 50 mₑ. A heavier mass is only rough, and the interpolation's noise can make it far too light.", "Coordinates of k are in the reciprocal axes of the conventional cell.", "The remaining notes are on the crystal's structure and ground state.", "The gap of a halide in r²SCAN is typically 25 to 35% too narrow, by our tests."], "caution": "Some of these results are doubtful; see the notes after them.", "structure": {"cell": {"a": 6.494, "b": 7.019, "c": 7.487, "beta": 105.45}, "sites": [["Ac", "2e", 0.0856, 0.25, 0.4087], ["Sb", "2e", 0.6937, 0.25, 0.8067], ["F", "2e", 0.4599, 0.25, 0.905], ["F", "2e", 0.5139, 0.25, 0.5611], ["F", "2e", 0.8813, 0.25, 0.0515], ["F", "2e", 0.9436, 0.25, 0.7192], ["F", "4f", 0.1984, 0.5232, 0.6053], ["F", "4f", 0.286, 0.0205, 0.2016]], "relaxed_in": "r²SCAN", "starting_structure": "a guess, made by putting other elements into another crystal's structure, and relaxing or resizing it with learned potentials"}, "values": {"electron_mass_mₑ": 0.97, "electron_masses_by_direction_mₑ": {"at 19° from c": 0.86, "along b": 0.95, "at 19° from the normal to the bc plane": 1.1}, "electron_density_of_states_mass_mₑ": 0.94, "effective_density_of_conduction_states_at_300_K_per_cm3": 2.3e+19, "conduction_bottom_at": "Γ", "distance_to_the_next_conduction_band_eV": 0.64, "hole_mass_mₑ": 28, "hole_masses_by_direction_mₑ": {"along b": 12, "at 2° from a": "over 50", "at 2° from the normal to the ab plane": "over 50"}, "hole_density_of_states_mass_mₑ": 33, "effective_density_of_valence_states_at_300_K_per_cm3": 4.7e+21, "valence_top_at": "zone-boundary point k = (0.5, 0, 0)", "distance_to_the_next_valence_band_eV": 0.0}, "ground_state": {"method": "r²SCAN", "program": "dft", "energy_above_hull_meV_per_atom": 0, "magnetic_order": "none"}, "notes_on_the_results": {"notes": ["The valence band comes within 0.02 eV of its top at Γ too.", "Holes, whose edge lies at the zone-boundary point k = (0.5, 0, 0): 11.8 mₑ along b, 50 at 2° from a and 630 at 2° from the normal to the ab plane, with a harmonic mean of 28.1. Their band comes within 0.02 eV of that edge at Γ, where the gap counts as direct. Their density-of-states mass, with all bands and valleys, is 32.8 mₑ. At the edge's own wavevector, the next band lies 0.09 eV lower. Among the states within 0.1 eV of the edge, that vertical distance falls to zero."], "on_the_method": {"known_error": "We have no test on bands as narrow as its holes', whose masses depend strongly on the functional, and whose real carriers often hop as small polarons, while in our tests the electrons' masses of 12 semiconductors were 8% off HSE06's."}}, "run_times": {"this_property": ["r²SCAN single point with band energies, 5 runs (20 atoms, 30 k-points): from 10 s (bands at 53 k-points) to 79 s (bands at 261 k-points) on 16 vCPUs, summing to 3.2 min.", "BoltzTraP2, band interpolation and Boltzmann transport (20 atoms, 9 bands, 568 irreducible k-points): 8 s on 4 vCPUs (Intel Xeon).", "Together these used 51 vCPU-minutes."]}}